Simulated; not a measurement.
{"reaction": "MoBr4 + SiH3 → MoBr3 + SiH3Br", "what": "Abstraction in the gas: SiH3 takes Br from Mo.", "about": "One reaction of two uncharged molecules in the gas. The first is a precursor for atomic layer or chemical vapour deposition, a fragment of one or the product of its earlier exchanges, and the other a co-reactant, etchant, by-product or radical that it may meet. Such reactions run where doses overlap, and are only analogues of those on a surface. The reaction was listed by rule, so the same pair may react faster in another way, and its molecules may never have been made. Each is taken as a monomer, though some, such as BH3 and many of Al's, dimerise. Formulas show which atoms are joined, and no multiple bonds.", "method": {"program": "PySCF 2.15.1, in Gaussian basis sets with density fitting. Elements beyond Kr have scalar-relativistic core potentials, and lighter ones no relativity.", "search": "The learned potential OrbMol-v2 searched each molecule's shapes, conformers and spins. It sought the path from random guesses with the bonds half made, and by drawing the free molecules together, and followed each saddle down on both sides. Isomers of one complex are taken to interconvert freely.", "structures": "The lowest few forms of each molecule and the lowest path's saddles were relaxed in ωB97X-D3(BJ), in def2-TZVP with def2-SVP on C and H. So were that path's intermediates, and the reactants' complex and the deepest one where the potential binds them by over 34 kJ/mol, in one whole spin. That functional also gave the harmonic vibrations (by finite differences), the dipoles, the Mayer bond orders and the Hirshfeld charges, whose free atoms are spherical, spin-restricted Hartree–Fock ones.", "energies": "Single points on those structures in def2-TZVPD, with no counterpoise correction. ωB97M-V is the main method, and each molecule has the spin that is lowest in it. Open shells are unrestricted, and so is a singlet saddle, pair's complex or molecule with a partly filled d shell, where ωB97X-D3(BJ) finds that lower. Those states were tested for stability only in that functional, from which the others start. The d⁰ molecules of Cr, Ru and Os were tested too, unless a doubt says otherwise, but are taken as open shells only where all four functionals prefer that by 8 kJ/mol or more, since exact exchange favours it. Other singlet molecules are restricted and untested. r²SCAN has no exact exchange, and usually puts barriers too low. Spin–orbit coupling is left out, but for the levels of free O, OH and halogen atoms, which are from separate first-order PBE0 runs in our DFT code.", "CCSD(T)": "On restricted Hartree–Fock orbitals with a frozen core, in def2-TZVPP, plus MP2's change on going to def2-QZVPP. It isn't extrapolated to a complete basis. Transition metals' outer s and p shells, and the d shells of Ga to Br and In to I, are correlated in these valence bases with no counterpoise correction, which overbinds their saddles and complexes (by up to 26 kJ/mol, or 39%, in a few tests in MP2).", "thermal_terms": "Ideal gases at 1 bar, of rigid rotors with unscaled harmonic vibrations, each in one conformer. The entropy of modes under about 100 cm⁻¹ is damped by Grimme's formula. All the methods share these terms.", "rates": "Transition-state theory from the free reactants over each saddle, with Eckart's tunnelling. That is in series with their meeting, as hard spheres 5 Å across, and with the products' parting, by detailed balance with such a meeting (or for a single product, with its falling apart at kT/h). They're forward rates, in the limit of high pressure, with any complex in a steady state. An error of 10 kJ/mol changes one eightfold at 300 °C. The shared entropies' error can be tenfold too, and isn't in the spread."}, "known_errors": ["Against measurements on small molecules, ωB97M-V missed three of our five marks. Its reaction enthalpies are off by 7 kJ/mol on average (8%) in 27 cases with no transition metal, which passed, and by 20 (24%) in 14 with one, which missed. Its 16 rates of abstraction are off threefold on average, which passed. Its 12 other rates are off twentyfold, and their changes between like cases by 106%, which missed. The worst are its only two of transition metals: Ti(NMe2)4 with NH3 is ten million times too slow, for no known reason, and Fe(CO)4 with H2, which changes spin, 20,000 times too fast. Its 20 activation energies are off by 7 kJ/mol (42%), which missed. In that order CCSD(T), which lacks that Ti case, is off by 6%, 16%, elevenfold, eightfold and 21%. Four more cases have no calculated rate. Nearly all the rates are of silanes and germanes, and none is of Mo, W, Ru, Rh or Ir, nor of an exchange between centres, a silylation, an addition to an oxo or a transfer of O.", "In 47 random cases with a rate, most of them small, a separate search from other random starts gave one over ten times higher in 1 (2%), by 300,000 times, and over ten times lower in 2.", "DFT refines only the potential's lowest saddle for a stage, unless that fails. "], "molecules": {"MoBr4": {"spin": "triplet", "other_spins_over_it_kJ_mol": {"singlet, as one determinant that mixes spins (⟨S²⟩ is 1.00 in ωB97M-V), so the pure spin's gap can be twice this": {"ωB97M-V": 33.7, "PW6B95-D3(BJ)": 31.6, "PBE0-D3(BJ)": 34.6, "r²SCAN-D4": 41.5}}, "reacting_bonds": ["Mo–Br 2.36 Å, order 1.17"], "charges_e": ["Mo +0.49"], "dipole_D": 0.0, "symmetry_number": 12}, "SiH3": {"spin": "doublet", "dipole_D": 0.01, "symmetry_number": 3}, "MoBr3": {"spin": "quartet", "charges_e": ["Mo +0.47"], "dipole_D": 0.01, "symmetry_number": 6}, "SiH3Br": {"spin": "singlet", "reacting_bonds": ["Si–Br 2.21 Å, order 1.13"], "charges_e": ["Si +0.31"], "dipole_D": 1.37, "symmetry_number": 3}}, "reaction_enthalpy_at_298_K_kJ_mol": {"ωB97M-V": -128.4, "PW6B95-D3(BJ)": -99.2, "PBE0-D3(BJ)": -98.4, "r²SCAN-D4": -78.6, "CCSD(T)": -110.5, "range": "49.8 kJ/mol, 48% of their mean size", "signs": "agree"}, "of_which_zero_point_kJ_mol": 9.3, "reaction_entropy_at_298_K_J_mol_K": 13.3, "ωB97M-V_reaction_free_energy_at_1_bar_kJ_mol": {"100 °C": -133.8, "200 °C": -135.8, "300 °C": -137.7, "400 °C": -139.7}, "paths": [{"whole_spin": "quartet", "tries": 192, "path": "The lowest found. A lower one may exist.", "stages": [{"saddle_between": "the reactants' complex and the products' complex, by descents in DFT", "imaginary_mode_cm-1": "114i", "enthalpy_over_the_free_reactants_at_298_K_kJ_mol": {"ωB97M-V": -68.5, "PW6B95-D3(BJ)": -63.2, "PBE0-D3(BJ)": -58.5, "r²SCAN-D4": -37.9, "range": "30.6 kJ/mol, 54% of their mean size", "signs": "agree"}, "of_which_zero_point_kJ_mol": 12.6, "entropy_at_298_K_J_mol_K": -156.7, "parting": ["Mo–Br 2.46 Å, order 0.82"], "forming": ["Si–Br 2.58 Å, order 0.51"], "other_bonds_between_the_two": ["Mo–Si 2.80 Å, order 0.39"], "charge_on_the_first_reactants_atoms_e": -0.05, "spin_on_them": 2.8, "structure_Å": "Mo 0.00 0.00 0.00; Br 0.06 -1.49 1.88; Br -1.76 1.61 -0.31; Br 1.90 1.48 0.49; Br -0.25 -1.50 -1.88; Si 0.05 1.63 2.28; H -1.28 1.12 2.65; H 1.04 1.27 3.30; H -0.02 3.09 2.03"}], "lowest_complexes_found": [{"what": "the products' complex", "enthalpy_over_the_free_reactants_at_298_K_kJ_mol": {"ωB97M-V": -152.5, "PW6B95-D3(BJ)": -126.4, "PBE0-D3(BJ)": -122.7, "r²SCAN-D4": -94.9, "range": "57.6 kJ/mol, 46% of their mean size", "signs": "agree"}, "entropy_at_298_K_J_mol_K": -129.5, "parting": ["Mo–Br 2.71 Å, order 0.43"], "forming": ["Si–Br 2.27 Å, order 0.93"], "charge_on_the_first_reactants_atoms_e": -0.17, "spin_on_them": 2.98}, {"what": "the reactants' complex", "enthalpy_over_the_free_reactants_at_298_K_kJ_mol": {"ωB97M-V": -71.2, "PW6B95-D3(BJ)": -74.9, "PBE0-D3(BJ)": -71.3, "r²SCAN-D4": -55.2, "range": "19.7 kJ/mol, 29% of their mean size", "signs": "agree"}, "entropy_at_298_K_J_mol_K": -151.7, "parting": ["Mo–Br 2.39 Å, order 1.09"], "forming": ["Si–Br 3.08 Å, order 0.11"], "other_bonds_between_the_two": ["Mo–Si 2.72 Å, order 0.48"], "charge_on_the_first_reactants_atoms_e": -0.03, "spin_on_them": 2.62}]}], "rates": {"°C": [100, 200, 300, 400], "log10_rate_constant_cm3_per_molecule_and_s": {"ωB97M-V": [-9.4, -9.3, -9.3, -9.4], "PW6B95-D3(BJ)": [-9.4, -9.3, -9.4, -9.6], "PBE0-D3(BJ)": [-9.4, -9.4, -9.5, -9.8], "r²SCAN-D4": [-9.7, -10.3, -10.8, -11.2], "range": [0.3, 1.0, 1.5, 1.8]}, "ωB97M-V_log10_chance_per_collision": [0.0, 0.0, 0.0, -0.1], "ωB97M-V_limited_at_300_°C_by": "the reactants' meeting, so this is only a ceiling, and the need to line up can make the real rate far lower", "ωB97M-V_tunnelling_factor_at_the_highest_saddle": [1.0, 1.0, 1.0, 1.0]}, "doubts": ["Some of these results are doubtful; see the notes after them."], "notes_on_the_results": {"doubts": ["Its highest saddle lies below the free reactants in electronic energy, where transition-state theory overstates the rate. No barrier was sought on the way into the complex before it."]}, "run_times": ["search over shapes, conformers and spins, with the learned potential OrbMol-v2, 4 runs (4 to 5 atoms): 12 to 17 s each on 4 vCPUs (AMD EPYC).", "ωB97X-D3(BJ) relaxations and vibrations, and single points in four functionals, in PySCF, 2 runs (4 to 5 atoms): 1,526 to 6,673 s each on 16 vCPUs (AMD EPYC, Intel Xeon).", "ωB97X-D3(BJ) relaxations and vibrations, and single points in four functionals, in PySCF, 2 runs (4 to 5 atoms): 22 to 60 s each on 4 vCPUs (AMD EPYC).", "search for a reaction's path, with the learned potential OrbMol-v2, 2 runs (9 atoms): 120 to 162 s each on 16 vCPUs (AMD EPYC, Intel Xeon).", "ωB97X-D3(BJ) saddle search and vibrations, and single points in four functionals, in PySCF (9 atoms): 7,275 s on 8 vCPUs (AMD EPYC).", "ωB97X-D3(BJ) relaxation of a complex, its vibrations, and single points in four functionals, in PySCF, 2 runs (9 atoms): 2,097 to 2,696 s each on 8 vCPUs (AMD EPYC).", "CCSD(T) in a triple-zeta basis, and MP2 in that and a quadruple-zeta one, in PySCF (5 atoms): 3,244 s on 32 vCPUs (Intel Xeon).", "CCSD(T) in a triple-zeta basis, and MP2 in that and a quadruple-zeta one, in PySCF, 2 runs (4 to 5 atoms): 16 to 31 s each on 4 vCPUs (AMD EPYC).", "CCSD(T) in a triple-zeta basis, and MP2 in that and a quadruple-zeta one, in PySCF (4 atoms): 1,719 s on 16 vCPUs (AMD EPYC)."]}